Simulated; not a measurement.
{"material": "I4₁/a SrWO₄(001) on P4₂/nmc HfO₂(001)", "family": "junctions of semiconductors and insulators", "design": {"substrate": "HfO2 P4_2/nmc", "film": "SrWO4", "fit": 1}, "method": "One abrupt interface between two stoichiometric slabs in vacuum, at 0 K, with the film strained to the substrate. Each crystal was relaxed beforehand in r²SCAN+rVV10 in VASP. The learned potential PET-MAD ranked its faces and endings, and with D3 chose the arrangement, and but for a ferromagnet set the film's thinning and inner displacements and each slab's far face, which DFT holds as they are. r²SCAN+rVV10 in our DFT code (PAW, 480 eV, dipole correction) relaxed up to 6 Å on each side of the interface, and the same atoms of each slab alone, for up to three pairs of endings. The values are those of the pair with the highest work of separation less what its two cuts cost in the potential. Band edges are those of the unstrained bulk crystals in HSE06, plus any spin–orbit shift from r²SCAN in VASP, lined up by the atoms' potentials in each slab's middle, and followed to the interface along any field there.", "check_against_measurements": {"summary": "The valence offsets were compared with published measurements on 103 pairs, whatever face was measured, and the conduction offsets on 40, many of them derived from measured gaps. They were 0.91 and 0.93 eV off (root mean square). Half of the valence offsets were within 0.38 eV, but 19 missed by over 1 eV, and the worst by 3.9 eV. Sorted afterwards, those with a face that is said to be made neutral by a partly filled plane, or with a warning of a field, did no better than predicting no change, and those with a gap of over 6 eV were about 1.2 eV off. The work and the dipole are unchecked. About a fifth of the library was added after this comparison: most of its magnets, ordered alloys and semimetals, every crystal of over 24 atoms, and those with Pr, Nd or a noble gas.", "properties": {"valence offset": {"bar": "missed, with a mean error in a change of 0.92 eV, against a bar of 0.35 and 1.76 for predicting no change", "least_change_taken_as_resolved": "0.95 eV"}, "conduction offset": {"bar": "missed, with a mean error in a change of 0.70 eV, against a bar of 0.35 and 1.42 for predicting no change", "least_change_taken_as_resolved": "0.95 eV"}}}, "known_limit": "Our DFT code often warns that a k-mesh, which is shifted off Γ, lacks the crystal's symmetry. For 107 bulk crystals with that warning, the HSE06 gaps were within 0.1 eV of VASP's. Its effect on the slabs is untested.", "warnings": ["Nothing tests whether the two crystals would react, or whether this interface could be grown. Other faces, endings or oxygen contents can give very different values."], "caution": "Some of these results are doubtful; see the notes after them.", "substrate": {"formula": "HfO2", "space_group": "P4_2/nmc", "lattice_lengths_A": [3.564, 3.564, 5.152], "face": "(001)", "cells_in_the_ending": 1, "outer_planes_before_relaxing": "O, Hf at 1.0 Å, O at 2.1 Å, O at 2.6 Å", "hse06_gap_eV": 6.3, "spin_orbit_coupling_included": true, "bare_ionisation_energy_eV": 9.07, "bare_electron_affinity_eV": 2.77}, "film": {"formula": "SrWO4", "space_group": "I4_1/a", "lattice_lengths_A": [5.406, 5.406, 11.843], "face": "(001)", "cells_in_the_ending": 1, "outer_planes_before_relaxing": "O₂, SrW at 1.0 Å, O₂ at 2.0 Å, O₂ at 3.0 Å", "hse06_gap_eV": 5.95, "spin_orbit_coupling_included": true, "bare_ionisation_energy_eV": 8.33, "bare_electron_affinity_eV": 2.38}, "fit": "2 cells of SrWO₄(001) on 5 of HfO₂(001), with [1-10] along [120], in 63.5 Å² and 189 atoms; the film is strained by +4.2% and +4.2% in the plane and −4.0% along its normal", "values": {"valence_offset_eV": -0.53, "conduction_offset_eV": -0.89, "work_of_separation_J_per_m2": 1.37, "shortest_distance_across_A": 2.06, "interface_dipole_eV": -1.27, "alignment": "staggered (type II), with the lower conduction edge in SrWO₄ and the higher valence edge in HfO₂"}, "standard_errors": {}, "definitions": {"valence_offset_eV": "The film's valence edge less the substrate's.", "conduction_offset_eV": "The film's conduction edge less the substrate's.", "work_of_separation_J_per_m2": "The energy to part the interface into two relaxed slabs, with the film still strained.", "shortest_distance_across_A": "The shortest distance between an atom of the substrate and one of the film.", "interface_dipole_eV": "How far joining raises the film's levels against the substrate's, from where a common vacuum level puts them."}, "search": ["the learned potential PET-MAD, with D3's dispersion, relaxed 32 placings, and has a work of separation of 1.31 J/m² for this one", "HfO₂ ends, before relaxing and in one cell of its face, in O, Hf at 1.0 Å, O at 2.1 Å, O at 2.6 Å", "SrWO₄ ends, before relaxing and in one cell of its face, in O₂, SrW at 1.0 Å, O₂ at 2.0 Å, O₂ at 3.0 Å"], "other_endings": [], "bonding": "shortest distance across 2.06 Å (W–O, the film's atom first); contacts within 1.17 times their covalent radii and 0.7 Å of both atoms' shortest: W–O 3.1 per nm² at 2.06–2.31 Å, O–Hf 7.9 per nm² at 2.17–2.38 Å, Sr–O 6.3 per nm² at 2.38–2.99 Å", "structure": {"cell_A": [[3.564, 7.128, 0.0], [-7.128, 3.564, 0.0], [0.0, 0.0, 51.2]], "symbols": "O Hf O O Hf O O Hf O O Hf O O Hf O O Hf O O Hf O O Hf O O Hf O O Hf O O Hf O O Hf O O Hf O O Hf O O Hf O O Hf O O Hf O O Hf O O Hf O O Hf O O Hf O O Hf O O Hf O O Hf O O Hf O O Hf O O Hf O O Hf O O Hf O O Hf O O Hf O O Hf O O Hf O O Hf O O Hf O O O Sr W O O O O Sr W O O O O Sr W O O O O Sr W O O O O Sr W O O O O Sr W O O O O Sr W O O O O Sr W O O O O Sr W O O O O Sr W O O O O Sr W O O O O Sr W O O O O Sr W O O O O Sr W O O", "substrate_atoms": 105, "positions_from_the_learned_potential_A": [[-1.81, 3.57, 6.78], [-1.8, 5.35, 7.73], [-3.59, 5.36, 8.66], [-1.8, 3.57, 9.39], [-3.59, 3.56, 10.37], [-3.57, 5.35, 11.36], [-1.78, 3.56, 11.96], [-1.78, 5.35, 12.98], [-3.56, 5.35, 14.01], [-1.78, 3.56, 14.51], [-3.56, 3.56, 15.55], [-3.56, 5.35, 16.59], [-1.78, 3.56, 17.09], [-1.78, 5.35, 18.13], [-3.56, 5.35, 19.14], [-1.8, 3.55, 19.66], [-3.55, 3.53, 20.7], [-3.68, 5.33, 21.71], [-1.81, 3.61, 22.23], [-1.97, 5.35, 23.33], [-3.76, 5.5, 24.31], [-1.81, 7.14, 6.78], [-1.8, 8.92, 7.73], [-3.59, 8.92, 8.66], [-1.8, 7.14, 9.39], [-3.59, 7.13, 10.37], [-3.57, 8.91, 11.36], [-1.78, 7.13, 11.96], [-1.78, 8.91, 12.98], [-3.56, 8.91, 14.01], [-1.78, 7.13, 14.51], [-3.56, 7.13, 15.55], [-3.56, 8.91, 16.59], [-1.78, 7.13, 17.09], [-1.78, 8.91, 18.13], [-3.55, 8.92, 19.14], [-1.77, 7.15, 19.77], [-3.57, 7.17, 20.74], [-3.95, 8.9, 21.65], [-2.04, 7.25, 22.51], [-1.67, 8.9, 23.65], [-3.71, 9.28, 24.23], [-5.37, 3.57, 6.78], [-5.37, 5.35, 7.73], [-0.02, 1.79, 8.66], [-5.37, 3.57, 9.39], [3.54, 7.13, 10.37], [-0.0, 1.78, 11.36], [-5.34, 3.56, 11.96], [-5.35, 5.35, 12.98], [0.0, 1.78, 14.01], [-5.35, 3.56, 14.51], [0.0, 0.0, 15.55], [0.0, 1.78, 16.59], [-5.35, 3.56, 17.09], [-5.35, 5.35, 18.13], [-0.0, 1.8, 19.13], [-5.36, 3.57, 19.75], [3.54, 7.08, 20.75], [-0.05, 1.78, 21.69], [-5.49, 3.44, 22.45], [-5.39, 5.31, 23.17], [0.11, 1.68, 24.34], [1.76, 3.57, 6.78], [1.76, 5.35, 7.73], [-0.02, 5.36, 8.66], [1.76, 3.57, 9.39], [-0.02, 3.56, 10.37], [-0.0, 5.35, 11.36], [-5.34, 7.13, 11.96], [1.78, 5.35, 12.98], [-0.0, 5.35, 14.01], [1.78, 3.56, 14.51], [0.0, 3.56, 15.55], [-0.0, 5.35, 16.59], [1.78, 3.56, 17.09], [1.78, 5.35, 18.13], [-0.0, 5.31, 19.14], [-5.34, 7.12, 19.7], [-0.01, 3.62, 20.69], [-0.08, 5.42, 21.69], [1.56, 3.57, 22.37], [1.58, 5.37, 23.29], [-0.24, 5.78, 24.2], [1.76, 7.14, 6.78], [-1.8, 1.79, 7.73], [-0.02, 8.92, 8.66], [1.76, 7.14, 9.39], [-0.02, 7.13, 10.37], [-0.0, 8.91, 11.36], [1.78, 7.13, 11.96], [-1.78, 1.78, 12.98], [-3.56, 1.78, 14.01], [1.78, 7.13, 14.51], [0.0, 7.13, 15.55], [-3.56, 1.78, 16.59], [1.78, 7.13, 17.09], [-1.78, 1.78, 18.13], [-3.57, 1.8, 19.18], [1.76, 7.15, 19.71], [0.04, 7.22, 20.77], [-0.08, 8.95, 21.81], [1.69, 7.22, 22.4], [-1.63, 1.89, 23.31], [0.26, 8.64, 24.45], [-6.41, 3.54, 44.41], [-5.49, 6.32, 44.42], [-4.17, 8.5, 43.44], [-0.6, 6.71, 43.43], [0.93, 6.29, 42.53], [-2.14, 7.15, 42.54], [-2.97, 9.76, 41.6], [1.76, 3.68, 41.6], [2.07, 7.61, 40.66], [0.29, 4.04, 40.64], [0.63, 5.5, 39.66], [-1.84, 7.93, 39.67], [-4.56, 7.05, 38.77], [-3.78, 9.95, 38.77], [-0.6, 6.72, 37.78], [-4.17, 8.5, 37.78], [-2.72, 8.11, 36.8], [1.51, 5.32, 36.8], [-4.73, 6.21, 35.92], [-0.04, 0.09, 35.92], [-1.5, 9.39, 34.94], [-3.28, 5.83, 34.94], [-2.89, 7.28, 33.96], [1.68, 6.16, 33.96], [-6.34, 3.48, 33.08], [-5.56, 6.39, 33.08], [-4.17, 8.5, 32.1], [-0.6, 6.72, 32.1], [0.85, 6.33, 31.11], [-2.05, 7.1, 31.11], [-3.05, 9.66, 30.19], [1.78, 3.69, 30.23], [2.11, 7.61, 29.18], [0.28, 4.06, 29.33], [0.57, 5.49, 28.32], [-1.71, 7.91, 28.29], [-4.22, 7.05, 27.3], [3.08, 6.29, 26.96], [-0.25, 6.77, 26.37], [-3.92, 8.32, 26.06], [-2.23, 7.79, 25.45], [1.63, 4.33, 25.22], [-1.06, 5.32, 44.41], [-0.15, 8.1, 44.42], [-2.39, 3.16, 43.44], [-5.95, 4.93, 43.43], [-4.42, 4.51, 42.53], [-0.36, 1.8, 42.54], [-1.19, 4.42, 41.6], [-3.59, 1.9, 41.6], [-3.28, 5.83, 40.66], [-1.5, 9.39, 40.64], [-4.72, 3.72, 39.66], [-0.06, 2.58, 39.67], [-2.78, 1.7, 38.77], [-2.0, 4.6, 38.77], [-5.95, 4.94, 37.78], [-2.39, 3.15, 37.78], [-0.93, 2.77, 36.8], [-3.83, 3.54, 36.8], [0.62, 8.0, 35.92], [-1.83, 5.44, 35.92], [0.29, 4.05, 34.94], [2.07, 7.61, 34.94], [-1.11, 1.93, 33.96], [-3.67, 4.38, 33.96], [-0.99, 5.27, 33.08], [-0.22, 8.17, 33.08], [-2.39, 3.15, 32.1], [-5.95, 4.93, 32.1], [-4.5, 4.55, 31.11], [-0.27, 1.76, 31.11], [-1.23, 4.41, 30.24], [-3.53, 1.96, 30.19], [-3.24, 5.84, 29.22], [-1.51, 9.36, 29.29], [-4.92, 3.68, 28.29], [-0.08, 2.64, 28.31], [-2.68, 1.79, 27.09], [-2.75, 4.59, 27.05], [-5.85, 5.3, 26.48], [-3.07, 3.19, 26.04], [-1.8, 3.56, 24.78], [-4.8, 3.28, 25.45]], "relaxed_positions_A": [[-1.81, 3.57, 6.78], [-1.8, 5.35, 7.73], [-3.59, 5.36, 8.66], [-1.8, 3.57, 9.39], [-3.59, 3.56, 10.37], [-3.57, 5.35, 11.36], [-1.78, 3.56, 11.96], [-1.78, 5.35, 12.98], [-3.56, 5.35, 14.01], [-1.78, 3.56, 14.51], [-3.56, 3.56, 15.55], [-3.56, 5.35, 16.59], [-1.78, 3.56, 17.09], [-1.78, 5.35, 18.13], [-3.56, 5.34, 19.14], [-1.8, 3.55, 19.66], [-3.55, 3.53, 20.69], [-3.7, 5.33, 21.7], [-1.82, 3.62, 22.21], [-2.0, 5.35, 23.32], [-3.79, 5.51, 24.31], [-1.81, 7.14, 6.78], [-1.8, 8.92, 7.73], [-3.59, 8.92, 8.66], [-1.8, 7.14, 9.39], [-3.59, 7.13, 10.37], [-3.57, 8.91, 11.36], [-1.78, 7.13, 11.96], [-1.78, 8.91, 12.98], [-3.56, 8.91, 14.01], [-1.78, 7.13, 14.51], [-3.56, 7.13, 15.55], [-3.56, 8.91, 16.59], [-1.78, 7.13, 17.09], [-1.78, 8.91, 18.13], [-3.55, 8.91, 19.15], [-1.77, 7.14, 19.76], [-3.56, 7.17, 20.73], [-3.98, 8.89, 21.64], [-2.06, 7.25, 22.49], [-1.67, 8.89, 23.65], [-3.71, 9.27, 24.21], [-5.37, 3.57, 6.78], [-5.37, 5.35, 7.73], [-0.02, 1.79, 8.66], [-5.37, 3.57, 9.39], [3.54, 7.13, 10.37], [-0.0, 1.78, 11.36], [-5.34, 3.56, 11.96], [-5.35, 5.35, 12.98], [0.0, 1.78, 14.01], [-5.35, 3.56, 14.51], [0.0, 0.0, 15.55], [0.0, 1.78, 16.59], [-5.35, 3.56, 17.09], [-5.35, 5.35, 18.13], [-0.01, 1.79, 19.13], [-5.37, 3.56, 19.74], [3.53, 7.07, 20.75], [-0.07, 1.77, 21.69], [-5.5, 3.42, 22.44], [-5.41, 5.3, 23.15], [0.1, 1.67, 24.33], [1.76, 3.57, 6.78], [1.76, 5.35, 7.73], [-0.02, 5.36, 8.66], [1.76, 3.57, 9.39], [-0.02, 3.56, 10.37], [-0.0, 5.35, 11.36], [-5.34, 7.13, 11.96], [1.78, 5.35, 12.98], [0.0, 5.35, 14.01], [1.78, 3.56, 14.51], [0.0, 3.56, 15.55], [0.0, 5.35, 16.59], [1.78, 3.56, 17.09], [1.78, 5.35, 18.13], [0.0, 5.3, 19.14], [-5.34, 7.11, 19.7], [-0.01, 3.61, 20.68], [-0.09, 5.42, 21.68], [1.52, 3.57, 22.37], [1.56, 5.36, 23.28], [-0.28, 5.8, 24.18], [1.76, 7.14, 6.78], [-1.8, 1.79, 7.73], [-0.02, 8.92, 8.66], [1.76, 7.14, 9.39], [-0.02, 7.13, 10.37], [-0.0, 8.91, 11.36], [1.78, 7.13, 11.96], [-1.78, 1.78, 12.98], [-3.56, 1.78, 14.01], [1.78, 7.13, 14.51], [0.0, 7.13, 15.55], [-3.56, 1.78, 16.59], [1.78, 7.13, 17.09], [-1.78, 1.78, 18.13], [-3.57, 1.8, 19.19], [1.76, 7.14, 19.7], [0.04, 7.22, 20.78], [-0.08, 8.95, 21.82], [1.68, 7.21, 22.4], [-1.64, 1.89, 23.3], [0.26, 8.63, 24.46], [-6.41, 3.54, 44.38], [-5.5, 6.32, 44.39], [-4.17, 8.51, 43.41], [-0.61, 6.72, 43.4], [0.93, 6.29, 42.51], [-2.14, 7.15, 42.51], [-2.97, 9.77, 41.57], [1.76, 3.68, 41.57], [2.06, 7.62, 40.63], [0.28, 4.05, 40.61], [0.63, 5.51, 39.64], [-1.85, 7.93, 39.64], [-4.56, 7.05, 38.74], [-3.79, 9.95, 38.74], [-0.61, 6.72, 37.76], [-4.17, 8.5, 37.76], [-2.72, 8.12, 36.77], [1.51, 5.33, 36.77], [-4.73, 6.22, 35.9], [-0.05, 0.1, 35.9], [-1.5, 9.4, 34.91], [-3.28, 5.83, 34.91], [-2.9, 7.28, 33.93], [1.67, 6.16, 33.93], [-6.35, 3.49, 33.06], [-5.57, 6.39, 33.06], [-4.17, 8.51, 32.07], [-0.61, 6.72, 32.07], [0.84, 6.34, 31.09], [-2.06, 7.11, 31.09], [-3.05, 9.67, 30.18], [1.78, 3.69, 30.23], [2.1, 7.62, 29.15], [0.28, 4.06, 29.32], [0.57, 5.49, 28.31], [-1.72, 7.92, 28.28], [-4.23, 7.05, 27.27], [3.11, 6.3, 26.96], [-0.26, 6.76, 26.35], [-3.91, 8.34, 26.04], [-2.23, 7.78, 25.43], [1.6, 4.39, 25.23], [-1.06, 5.32, 44.38], [-0.15, 8.11, 44.39], [-2.39, 3.16, 43.41], [-5.95, 4.94, 43.4], [-4.42, 4.51, 42.51], [-0.36, 1.81, 42.51], [-1.19, 4.42, 41.57], [-3.59, 1.9, 41.57], [-3.28, 5.83, 40.63], [-1.5, 9.4, 40.61], [-4.72, 3.73, 39.64], [-0.06, 2.59, 39.64], [-2.78, 1.71, 38.74], [-2.0, 4.61, 38.74], [-5.96, 4.94, 37.76], [-2.39, 3.16, 37.76], [-0.94, 2.77, 36.77], [-3.84, 3.54, 36.77], [0.62, 8.0, 35.9], [-1.83, 5.45, 35.9], [0.28, 4.05, 34.91], [2.06, 7.61, 34.91], [-1.12, 1.94, 33.93], [-3.67, 4.38, 33.93], [-1.0, 5.27, 33.06], [-0.22, 8.17, 33.06], [-2.39, 3.16, 32.07], [-5.95, 4.94, 32.07], [-4.5, 4.55, 31.09], [-0.27, 1.76, 31.09], [-1.23, 4.41, 30.23], [-3.54, 1.96, 30.19], [-3.25, 5.83, 29.19], [-1.51, 9.36, 29.28], [-4.9, 3.68, 28.27], [-0.07, 2.65, 28.29], [-2.69, 1.78, 27.09], [-2.71, 4.59, 27.03], [-5.85, 5.29, 26.46], [-3.07, 3.18, 26.02], [-1.82, 3.56, 24.75], [-4.8, 3.28, 25.44]], "largest_force_eV_per_A": 0.06}, "notes_on_the_results": {"warnings": ["In the slab of SrWO₄, the elements' potentials have shifted from the bulk's by amounts that differ by 0.48 eV, and their mean places its edges.", "The interface has rearranged, moving an atom of O in SrWO₄ by 1.4 Å. The work includes that, and another search could end elsewhere."]}, "run_times": ["structure search with the learned potential PET-MAD and D3 (189 atoms): 410 s on 16 vCPUs (AMD EPYC).", "r²SCAN+rVV10 potentials and edges of a bulk crystal in our DFT code, 2 runs (6 to 12 atoms): 4 to 6 s each on 16 vCPUs (AMD EPYC).", "HSE06 band edges of a bulk crystal in our DFT code, 2 runs (6 to 12 atoms): 7 to 15 s each on 16 vCPUs (AMD EPYC, Intel Xeon).", "r²SCAN+rVV10 relaxation of a slab in our DFT code, 3 runs (84 to 189 atoms): 40 to 313 s each on 16 vCPUs (AMD EPYC).", "r²SCAN+rVV10 single point of a slab in our DFT code, 3 runs (84 to 189 atoms): 62 to 492 s each on 16 vCPUs (AMD EPYC, Intel Xeon)."]}